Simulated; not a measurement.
{"reaction": "Ru(C2H5)Cp(CO) + SiH2Cl2 → RuH(SiHCl2)(C2H5)Cp(CO)", "what": "Oxidative addition in the gas: the metal inserts into the Si–H bond of SiH2Cl2.", "abbreviations": {"Cp": "cyclopentadienyl, C5H5"}, "about": "One reaction of two uncharged molecules in the gas. The first is a precursor for atomic layer or chemical vapour deposition, a fragment of one or the product of its earlier exchanges, and the other a co-reactant, etchant, by-product or radical that it may meet. Such reactions run where doses overlap, and are only analogues of those on a surface. The reaction was listed by rule, so the same pair may react faster in another way, and its molecules may never have been made. Each is taken as a monomer, though some, such as BH3 and many of Al's, dimerise. Formulas show which atoms are joined, and no multiple bonds.", "method": {"program": "PySCF 2.15.1, in Gaussian basis sets with density fitting. Elements beyond Kr have scalar-relativistic core potentials, and lighter ones no relativity.", "search": "The learned potential OrbMol-v2 searched each molecule's shapes, conformers and spins. It sought the path from random guesses with the bonds half made, and by drawing the free molecules together, and followed each saddle down on both sides. Isomers of one complex are taken to interconvert freely.", "structures": "The lowest few forms of each molecule and the lowest path's saddles were relaxed in ωB97X-D3(BJ), in def2-TZVP with def2-SVP on C and H. So were that path's intermediates, and the reactants' complex and the deepest one where the potential binds them by over 34 kJ/mol, in one whole spin. That functional also gave the harmonic vibrations (by finite differences), the dipoles, the Mayer bond orders and the Hirshfeld charges, whose free atoms are spherical, spin-restricted Hartree–Fock ones.", "energies": "Single points on those structures in def2-TZVPD, with no counterpoise correction. ωB97M-V is the main method, and each molecule has the spin that is lowest in it. Open shells are unrestricted, and so is a singlet saddle, pair's complex or molecule with a partly filled d shell, where ωB97X-D3(BJ) finds that lower. Those states were tested for stability only in that functional, from which the others start. The d⁰ molecules of Cr, Ru and Os were tested too, unless a doubt says otherwise, but are taken as open shells only where all four functionals prefer that by 8 kJ/mol or more, since exact exchange favours it. Other singlet molecules are restricted and untested. r²SCAN has no exact exchange, and usually puts barriers too low. Spin–orbit coupling is left out, but for the levels of free O, OH and halogen atoms, which are from separate first-order PBE0 runs in our DFT code.", "thermal_terms": "Ideal gases at 1 bar, of rigid rotors with unscaled harmonic vibrations, each in one conformer. The entropy of modes under about 100 cm⁻¹ is damped by Grimme's formula. All the methods share these terms.", "rates": "Transition-state theory from the free reactants over each saddle, with Eckart's tunnelling. That is in series with their meeting, as hard spheres 5 Å across, and with the products' parting, by detailed balance with such a meeting (or for a single product, with its falling apart at kT/h). They're forward rates, in the limit of high pressure, with any complex in a steady state. An error of 10 kJ/mol changes one eightfold at 300 °C. The shared entropies' error can be tenfold too, and isn't in the spread."}, "known_errors": ["Against measurements on small molecules, ωB97M-V missed three of our five marks. Its reaction enthalpies are off by 7 kJ/mol on average (8%) in 27 cases with no transition metal, which passed, and by 20 (24%) in 14 with one, which missed. Its 16 rates of abstraction are off threefold on average, which passed. Its 12 other rates are off twentyfold, and their changes between like cases by 106%, which missed. The worst are its only two of transition metals: Ti(NMe2)4 with NH3 is ten million times too slow, for no known reason, and Fe(CO)4 with H2, which changes spin, 20,000 times too fast. Its 20 activation energies are off by 7 kJ/mol (42%), which missed. In that order CCSD(T), which lacks that Ti case, is off by 6%, 16%, elevenfold, eightfold and 21%. Four more cases have no calculated rate. Nearly all the rates are of silanes and germanes, and none is of Mo, W, Ru, Rh or Ir, nor of an exchange between centres, a silylation, an addition to an oxo or a transfer of O.", "In 47 random cases with a rate, most of them small, a separate search from other random starts gave one over ten times higher in 1 (2%), by 300,000 times, and over ten times lower in 2.", "DFT refines only the potential's lowest saddle for a stage, unless that fails. "], "molecules": {"Ru(C2H5)Cp(CO)": {"spin": "singlet", "charges_e": ["Ru +0.29"], "dipole_D": 2.5, "symmetry_number": 1}, "SiH2Cl2": {"spin": "singlet", "reacting_bonds": ["Si–H 1.47 Å, order 0.94"], "charges_e": ["Si +0.35"], "dipole_D": 1.23, "symmetry_number": 2}, "RuH(SiHCl2)(C2H5)Cp(CO)": {"spin": "singlet", "reacting_bonds": ["Ru–Si 2.31 Å, order 0.85", "Ru–H 1.60 Å, order 0.62"], "charges_e": ["Ru +0.31"], "dipole_D": 4.58, "symmetry_number": 1}}, "the_parted_bond_in_the_product": "Si–H 1.91 Å, order 0.28", "reaction_enthalpy_at_298_K_kJ_mol": {"ωB97M-V": -116.8, "PW6B95-D3(BJ)": -111.1, "PBE0-D3(BJ)": -123.8, "r²SCAN-D4": -124.7, "range": "13.6 kJ/mol, 11% of their mean size", "signs": "agree"}, "of_which_zero_point_kJ_mol": 11.2, "reaction_entropy_at_298_K_J_mol_K": -181.1, "ωB97M-V_reaction_free_energy_at_1_bar_kJ_mol": {"100 °C": -48.5, "200 °C": -29.4, "300 °C": -10.4, "400 °C": 8.5}, "paths": [{"whole_spin": "singlet", "tries": 268, "path": "The lowest found. A lower one may exist.", "stages": [{"saddle_between": "the reactants' complex and the product, by descents in DFT", "imaginary_mode_cm-1": "188i", "enthalpy_over_the_free_reactants_at_298_K_kJ_mol": {"ωB97M-V": 40.5, "PW6B95-D3(BJ)": 36.5, "PBE0-D3(BJ)": 38.1, "r²SCAN-D4": 36.5, "range": "4.0 kJ/mol, 11% of their mean size", "signs": "agree"}, "of_which_zero_point_kJ_mol": 2.8, "entropy_at_298_K_J_mol_K": -160.8, "parting": ["Si–H 1.47 Å, order 0.88"], "forming": ["Ru–Si 3.40 Å, order 0.08", "Ru–H 2.60 Å, order 0.05"], "charge_on_the_first_reactants_atoms_e": 0.04, "structure_Å": "Ru 0.00 0.00 0.00; C -0.08 0.95 -1.83; H -0.57 1.93 -1.90; H -0.52 0.30 -2.60; C 1.44 1.08 -2.04; H 1.72 1.12 -3.10; H 1.85 1.98 -1.55; H 1.99 0.21 -1.63; C -1.46 -1.04 1.16; H -2.14 -0.52 1.83; C -1.69 -1.26 -0.25; H -2.57 -0.96 -0.81; C -0.58 -2.01 -0.75; H -0.43 -2.36 -1.77; C 0.32 -2.22 0.34; H 1.29 -2.71 0.27; C -0.22 -1.67 1.53; H 0.21 -1.72 2.53; C -0.32 1.63 0.84; O -0.59 2.59 1.41; Cl 4.36 1.58 2.44; Si 2.73 0.43 1.97; H 2.45 0.67 0.55; H 1.66 0.78 2.91; Cl 3.25 -1.53 2.23"}]}], "rates": {"°C": [100, 200, 300, 400], "log10_rate_constant_cm3_per_molecule_and_s": {"ωB97M-V": [-20.7, -19.5, -18.7, -18.1], "PW6B95-D3(BJ)": [-20.1, -19.0, -18.3, -17.8], "PBE0-D3(BJ)": [-20.3, -19.2, -18.5, -17.9], "r²SCAN-D4": [-20.1, -19.0, -18.3, -17.8], "range": [0.6, 0.5, 0.4, 0.3]}, "ωB97M-V_log10_chance_per_collision": [-11.1, -10.0, -9.2, -8.7], "ωB97M-V_limited_at_300_°C_by": "a saddle", "ωB97M-V_tunnelling_factor_at_the_highest_saddle": [1.0, 1.0, 1.0, 1.0]}, "doubts": ["A single product has to lose its energy in collisions, so at a reactor's low pressure the rate can be far lower, or the product may fall apart in another way."], "notes_on_the_results": {"doubts": ["In the product the parted bond is only 0.44 Å longer than it was, so some of it remains, as a bridge or as in a σ complex."]}, "run_times": ["search over shapes, conformers and spins, with the learned potential OrbMol-v2, 2 runs (5 to 20 atoms): 13 to 138 s each on 4 vCPUs (AMD EPYC, Intel Xeon).", "ωB97X-D3(BJ) relaxations and vibrations, and single points in four functionals, in PySCF (20 atoms): 1,433 s on 8 vCPUs (AMD EPYC).", "ωB97X-D3(BJ) relaxations and vibrations, and single points in four functionals, in PySCF (5 atoms): 66 s on 4 vCPUs (AMD EPYC).", "search over shapes, conformers and spins, with the learned potential OrbMol-v2 (25 atoms): 163 s on 16 vCPUs (AMD EPYC).", "ωB97X-D3(BJ) relaxations and vibrations, and single points in four functionals, in PySCF (25 atoms): 5,686 s on 16 vCPUs (AMD EPYC).", "search for a reaction's path, with the learned potential OrbMol-v2, 2 runs (25 atoms): 1,411 to 1,786 s each on 16 vCPUs (AMD EPYC).", "ωB97X-D3(BJ) saddle search and vibrations, and single points in four functionals, in PySCF (25 atoms): 6,498 s on 16 vCPUs (AMD EPYC)."]}